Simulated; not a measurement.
{"material": "amorphous Si₅₈Y₄₂ oxynitride with 37% N", "family": "silicate, aluminate and oxynitride glasses", "design": {"Al": 0, "Mg": 0, "Sr": 0, "La": 0, "Y": 42, "Sc": 0, "Ta": 0, "Ti": 0, "nitrogen": 37}, "nominal_atomic_percent": {"Si": 23.1, "Y": 16.73, "O": 37.91, "N": 22.26}, "method": "One small cell of this glass, which a learned potential quenched from the melt. r²SCAN in the DFT code relaxed the atoms without spin, in a cell whose volume the potential had set, and HSE06 was run on the result. A gap lies between a cell's highest filled and lowest empty levels at Γ, so tail and defect states count. The formation energy is from the elements' crystals and O₂ and N₂ molecules, with no correction. The quench is many orders of magnitude faster than any real melt's, and the glass has no hydrogen or pores, so a deposited film may be denser or lighter. This composition may crystallise, unmix or lose nitrogen when it is really melted.", "check_against_measurements": "None of these values has been checked against measurements.", "atoms_in_the_cell": {"N": 17, "O": 30, "Si": 18, "Y": 13}, "shows_crystalline_order": false, "formation_energy_ev_per_atom": -2.574, "r2scan_gap_ev": 3.594, "hse06_gap_ev": 4.454, "relaxation": {"converged": true, "steps": 6, "energy_change_ev": -0.109, "largest_force_left_ev_per_angstrom": 0.051}, "structure_from_the_learned_potential": {"cubic_cell_side_angstrom": 10.033, "positions_angstrom": {"N": [[4.13, 7.815, 1.772], [5.71, 9.99, 6.528], [0.484, 7.956, 6.754], [0.186, 1.154, 1.01], [8.895, 9.19, 2.333], [9.754, 2.417, 5.847], [3.492, 1.351, 5.454], [2.526, 6.226, 7.774], [6.731, 3.454, 4.928], [5.106, 0.244, 0.795], [4.639, 3.79, 6.639], [0.926, 0.24, 4.497], [1.319, 8.717, 9.467], [8.066, 4.409, 2.785], [2.901, 4.041, 4.507], [6.802, 7.833, 1.386], [5.72, 2.381, 2.756]], "O": [[9.604, 6.426, 1.471], [6.158, 9.337, 3.215], [7.18, 5.16, 6.817], [4.077, 1.216, 8.177], [2.137, 3.012, 7.057], [2.775, 1.362, 2.754], [0.008, 5.142, 6.816], [4.729, 7.347, 9.013], [5.417, 2.717, 0.111], [7.68, 8.999, 8.51], [1.623, 8.126, 2.402], [3.687, 4.926, 0.339], [9.772, 3.937, 0.604], [8.734, 1.598, 3.441], [1.125, 0.593, 7.475], [0.077, 2.654, 8.601], [3.36, 9.19, 4.086], [0.045, 6.281, 8.965], [2.187, 2.567, 0.205], [7.038, 2.728, 7.684], [4.939, 7.165, 6.422], [3.043, 6.625, 4.067], [5.37, 4.972, 2.924], [8.346, 10.029, 5.377], [7.862, 7.509, 4.228], [7.604, 5.26, 0.185], [3.13, 8.945, 7.258], [0.563, 5.83, 4.323], [7.555, 1.307, 1.026], [1.987, 5.034, 2.249]], "Si": [[8.888, 0.818, 1.962], [4.088, 0.335, 6.8], [0.533, 2.549, 0.198], [0.834, 6.417, 7.467], [5.447, 8.879, 1.661], [7.522, 8.35, 2.846], [5.935, 1.671, 1.262], [1.989, 5.307, 3.826], [6.363, 3.718, 6.576], [0.722, 2.13, 7.153], [8.749, 5.046, 1.398], [3.28, 3.055, 5.828], [2.529, 0.596, 4.179], [1.353, 9.031, 7.792], [9.534, 1.052, 4.852], [3.098, 7.956, 3.062], [3.844, 7.3, 7.665], [6.558, 3.812, 3.232]], "Y": [[3.738, 3.43, 8.783], [4.775, 5.525, 5.047], [3.53, 3.414, 2.122], [2.342, 0.14, 0.822], [6.394, 1.068, 4.642], [8.993, 8.135, 0.062], [5.511, 6.109, 0.657], [8.655, 4.468, 8.444], [7.161, 8.285, 6.524], [8.968, 4.434, 4.982], [6.318, 0.772, 8.647], [0.111, 8.136, 4.213], [1.866, 6.494, 0.433]]}}, "structure_relaxed_by_dft": {"cubic_cell_side_angstrom": 10.033, "positions_angstrom": {"N": [[4.134, 7.832, 1.791], [5.698, 9.975, 6.532], [0.503, 7.958, 6.724], [0.192, 1.171, 1.037], [8.895, 9.203, 2.378], [9.755, 2.405, 5.856], [3.478, 1.349, 5.483], [2.501, 6.264, 7.839], [6.705, 3.496, 4.924], [5.097, 0.249, 0.811], [4.634, 3.8, 6.651], [0.921, 0.237, 4.476], [1.329, 8.709, 9.457], [8.066, 4.426, 2.784], [2.907, 4.059, 4.529], [6.824, 7.851, 1.377], [5.742, 2.363, 2.765]], "O": [[9.611, 6.421, 1.471], [6.167, 9.344, 3.225], [7.168, 5.14, 6.863], [4.085, 1.193, 8.188], [2.136, 3.022, 7.077], [2.781, 1.384, 2.777], [10.023, 5.165, 6.79], [4.742, 7.351, 8.978], [5.434, 2.726, 0.119], [7.679, 8.976, 8.496], [1.625, 8.163, 2.403], [3.695, 4.936, 0.305], [9.769, 3.943, 0.601], [8.718, 1.621, 3.454], [1.142, 0.582, 7.457], [0.078, 2.639, 8.602], [3.362, 9.199, 4.091], [0.031, 6.292, 8.943], [2.183, 2.573, 0.206], [7.032, 2.697, 7.667], [4.917, 7.143, 6.402], [3.014, 6.641, 4.077], [5.362, 4.956, 2.874], [8.349, 10.031, 5.362], [7.855, 7.496, 4.233], [7.604, 5.265, 0.177], [3.129, 8.936, 7.246], [0.542, 5.819, 4.286], [7.563, 1.29, 1.022], [2.017, 5.026, 2.242]], "Si": [[8.889, 0.82, 1.979], [4.077, 0.321, 6.813], [0.535, 2.556, 0.207], [0.827, 6.428, 7.448], [5.458, 8.888, 1.677], [7.521, 8.349, 2.862], [5.943, 1.66, 1.264], [1.983, 5.313, 3.819], [6.357, 3.709, 6.583], [0.735, 2.117, 7.16], [8.738, 5.058, 1.395], [3.281, 3.053, 5.848], [2.532, 0.603, 4.187], [1.356, 9.018, 7.78], [9.536, 1.052, 4.841], [3.09, 7.968, 3.068], [3.84, 7.3, 7.648], [6.556, 3.811, 3.22]], "Y": [[3.755, 3.399, 8.804], [4.768, 5.52, 5.013], [3.559, 3.42, 2.122], [2.317, 0.096, 0.863], [6.402, 1.082, 4.641], [8.994, 8.134, 0.087], [5.513, 6.136, 0.63], [8.668, 4.459, 8.439], [7.164, 8.299, 6.516], [8.969, 4.413, 4.972], [6.33, 0.734, 8.649], [0.109, 8.138, 4.221], [1.869, 6.464, 0.363]]}}, "run_times": ["a learned potential's quench at 7 K/ps in LAMMPS, 4 melts to a run, 4 runs (399 to 402 atoms): 2,949 to 3,337 s each on 4 vCPUs (AMD EPYC, Intel Xeon).", "a learned potential's quench of 6 small cells in LAMMPS (78 atoms): 191 s on 4 vCPUs (AMD EPYC).", "r²SCAN relaxation, 6 runs (78 to 83 atoms): 16 to 39 s each on 16 vCPUs (AMD EPYC, Intel Xeon).", "r²SCAN single point, 6 runs (78 to 83 atoms): 5 to 14 s each on 16 vCPUs (AMD EPYC, Intel Xeon).", "HSE06 single point, 6 runs (78 to 83 atoms): 14 to 22 s each on 16 vCPUs (AMD EPYC, Intel Xeon)."]}